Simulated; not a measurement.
{"formula": "Ra3ThS7", "space_group": "Imm2", "property": "orbital make-up of the electronic states", "method": {"name": "r²SCAN+rVV10, with Löwdin's projections of the states", "program": "our DFT code", "known_error": "In our tests on 61 crystals, our DFT code and VASP agreed within 0.05 eV on a centre and 1 point on a share nine times in ten, but another choice of orbitals often changes a share by 10 to 60% of itself, and typically moves a centre by 0.1 eV, or by 0.3 for an early metal's d and 0.7 for a metal's p."}, "notes": ["Our DFT code projects the states on free atoms' orbitals, made orthogonal by Löwdin's method, and our own script averages over energy, so counts and shares are approximate.", "A shell's centre is the mean energy of the middle 80% of its filled states, over all its element's atoms, and its marks are the means around their 10% and 90% points. Its count includes its share of the bonds, so a formally empty shell has one too.", "Energies are from the valence-band top, and states are counted down to −12 eV, or −17 for Th 6d and S 3p. A shell may have gaps between its marks, so its centre is a mean and needn't be a level. Weight in a distant band can pull a mark far out, and the centre too.", "The shares of the highest filled and the lowest empty state are means over any states that are degenerate with them. Those within 0.3 eV can differ, since a flatter band nearby can outweigh that state.", "In reality the 5f states of Th are much changed by spin–orbit coupling and by correlation, which are left out, so their figures are only a rough guide.", "The rest of the states lies in shells that aren't named, such as most elements' outer s, or in no orbital, as between the atoms. Most metals' empty p shells aren't projected on, so their neighbours' counts and shares take in part of that weight.", "The empty d shell of Ra is projected on for the shares, and not for the counts.", "The d shells of Ra and Th are wide enough to take in part of the neighbours' states, so their weight in the filled states can be too high.", "The f shell of Th is empty in the free atom, so its count is mixed in from other states, and its weight in the filled states depends much on the projection.", "These states are calculated without spin–orbit coupling, which would split Th 5f and Th 6d.", "The remaining notes are on the crystal's structure and ground state.", "Nearly all the compounds of Ra from which the hull is built are copies of like elements' compounds, so a missing competing phase is likelier than usual.", "The gap in r²SCAN+rVV10 is typically 20 to 30% too narrow, by our tests."], "structure": {"cell": {"a": 5.674, "b": 12.329, "c": 9.359}, "sites": [["Ra", "2a", 0, 0, 0], ["Ra", "4d", 0, 0.2583, 0.2984], ["Th", "2b", 0, 0.5, 0.9158], ["S", "2a", 0, 0, 0.3581], ["S", "4c", 0.315, 0, 0.703], ["S", "4d", 0, 0.2723, 0.955], ["S", "4d", 0, 0.4146, 0.6227]], "relaxed_in": "r²SCAN+rVV10", "starting_structure": "a guess, made by putting other elements into another crystal's structure, with its cell estimated from like compounds, by learned potentials and a fit to DFT's volumes"}, "values": {"filled_shells": {"Th 6d": {"electrons_per_atom": 2.3, "centre_eV": null, "lower_mark_eV": null, "upper_mark_eV": -1.2}, "Th 5f": {"electrons_per_atom": 0.7, "centre_eV": -1.09, "lower_mark_eV": -5.2, "upper_mark_eV": -0.3}, "S 3p": {"electrons_per_atom": 4.8, "centre_eV": -1.84, "lower_mark_eV": -4.9, "upper_mark_eV": -0.4}}, "shares_within_0.3_eV_of_the_valence_band_top_percent": {"S 3p": 89, "Ra 6d": 5, "Th 5f": 2, "Th 6d": 1, "the rest": 3}, "shares_within_0.3_eV_of_the_conduction_band_bottom_percent": {"S 3p": 70, "Ra 6d": 12, "Th 6d": 1, "Th 5f": 1, "the rest": 16}, "shares_of_the_highest_filled_state_percent": {"S 3p": 92, "Ra 6d": 2, "Th 6d": 2, "Th 5f": 1, "the rest": 3}, "shares_of_the_lowest_empty_state_percent": {"S 3p": 65, "Ra 6d": 17, "Th 6d": 1, "Th 5f": 1, "the rest": 17}}, "ground_state": {"method": "r²SCAN+rVV10", "program": "our DFT code", "energy_above_hull_meV_per_atom": 10, "magnetic_order": "none"}, "notes_on_the_results": {"notes": ["Part of Th 6d lies far down, among the s bands, which pull its lower mark down to −11.7 eV, and can pull its centre too, which comes out at −3.56 eV, so neither is given as a value."]}, "run_times": {"this_property": ["Our DFT code, r²SCAN+rVV10 single point with density of states, 2 runs (11 atoms, 5×5×5 k-mesh, 12×12×12 k-mesh for the density of states): 2.4 to 2.9 min each on 16 vCPUs (Intel Xeon).", "Of these, the runs added for the analysis of the shells (methods run: r²SCAN+rVV10) used 38 vCPU-minutes.", "Of these, the runs added for the analysis of the band edges (methods run: r²SCAN+rVV10) used 46 vCPU-minutes.", "A calculation may also rest on runs that weren't added for it."]}}